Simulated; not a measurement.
{"material": "amorphous Si₇₇Y₂₃ oxide", "family": "silicate, aluminate and oxynitride glasses", "design": {"Al": 0, "Mg": 0, "Sr": 0, "La": 0, "Y": 23, "Sc": 0, "Ta": 0, "Ti": 0, "nitrogen": 0}, "nominal_atomic_percent": {"Si": 26.69, "Y": 7.97, "O": 65.34}, "method": "One small cell of this glass, which a learned potential quenched from the melt. r²SCAN in the DFT code relaxed the atoms without spin, in a cell whose volume the potential had set, and HSE06 was run on the result. A gap lies between a cell's highest filled and lowest empty levels at Γ, so tail and defect states count. The formation energy is from the elements' crystals and O₂ and N₂ molecules, with no correction. The quench is many orders of magnitude faster than any real melt's, and the glass has no hydrogen or pores, so a deposited film may be denser or lighter. This composition may crystallise or unmix when it is really melted.", "check_against_measurements": "None of these values has been checked against measurements.", "atoms_in_the_cell": {"O": 51, "Si": 21, "Y": 6}, "shows_crystalline_order": false, "formation_energy_ev_per_atom": -3.1, "r2scan_gap_ev": 5.062, "hse06_gap_ev": 6.179, "relaxation": {"converged": true, "steps": 6, "energy_change_ev": -0.098, "largest_force_left_ev_per_angstrom": 0.031}, "structure_from_the_learned_potential": {"cubic_cell_side_angstrom": 10.443, "positions_angstrom": {"O": [[6.56, 0.469, 1.398], [4.662, 3.264, 1.991], [2.136, 0.704, 9.2], [10.043, 1.261, 8.619], [0.62, 5.509, 10.189], [9.578, 5.95, 5.755], [6.052, 6.762, 4.896], [7.632, 1.422, 7.357], [1.232, 3.094, 9.561], [8.012, 0.086, 9.563], [1.158, 3.958, 4.869], [1.383, 2.829, 2.501], [2.294, 7.477, 6.987], [4.496, 9.991, 9.278], [4.371, 8.76, 5.081], [4.508, 5.906, 6.926], [6.837, 8.552, 0.057], [6.07, 7.973, 7.28], [7.59, 2.816, 4.045], [5.214, 8.369, 2.722], [2.824, 7.713, 1.714], [1.545, 5.538, 2.718], [4.284, 0.853, 3.987], [8.449, 0.801, 5.138], [9.552, 1.736, 2.767], [8.377, 5.226, 10.408], [3.481, 10.368, 1.093], [0.864, 10.364, 2.489], [8.038, 2.738, 9.606], [9.589, 9.104, 4.011], [1.677, 7.865, 4.024], [3.392, 2.802, 5.436], [4.183, 2.135, 10.075], [3.93, 0.6, 6.682], [0.188, 7.79, 1.958], [7.666, 3.328, 1.641], [2.341, 5.099, 8.219], [9.706, 4.328, 3.058], [8.904, 9.665, 1.447], [8.967, 8.926, 6.448], [3.809, 7.29, 9.051], [5.964, 2.016, 5.534], [9.527, 4.81, 8.115], [1.223, 1.348, 4.613], [1.373, 2.291, 7.055], [8.458, 3.462, 6.196], [6.994, 9.191, 4.531], [9.405, 7.268, 8.988], [3.195, 4.539, 0.158], [7.232, 5.637, 7.014], [5.884, 4.168, 10.309]], "Si": [[1.588, 7.137, 2.543], [4.413, 1.522, 5.494], [0.674, 1.46, 3.073], [9.611, 5.75, 9.446], [7.631, 2.104, 5.778], [4.455, 3.536, 0.439], [8.44, 1.464, 8.73], [1.117, 1.826, 8.585], [0.878, 4.209, 3.282], [5.681, 8.241, 4.264], [1.791, 2.612, 5.545], [7.468, 3.9, 0.11], [10.068, 9.214, 2.434], [1.856, 4.571, 9.683], [7.523, 9.922, 0.621], [8.728, 4.972, 6.697], [3.56, 0.632, 10.06], [5.965, 6.518, 6.514], [3.215, 6.395, 7.84], [8.675, 3.11, 2.908], [8.438, 9.649, 5.083]], "Y": [[0.384, 7.62, 5.803], [3.206, 9.501, 3.211], [4.577, 8.352, 0.438], [5.888, 1.848, 2.859], [4.037, 9.071, 7.309], [7.859, 8.534, 8.399]]}}, "structure_relaxed_by_dft": {"cubic_cell_side_angstrom": 10.443, "positions_angstrom": {"O": [[6.574, 0.506, 1.401], [4.621, 3.259, 1.994], [2.125, 0.674, 9.19], [10.034, 1.292, 8.61], [0.619, 5.479, 10.171], [9.591, 5.939, 5.785], [6.112, 6.783, 4.883], [7.616, 1.398, 7.359], [1.276, 3.084, 9.528], [8.017, 0.102, 9.564], [1.152, 3.927, 4.867], [1.369, 2.832, 2.491], [2.296, 7.491, 7.005], [4.489, 9.97, 9.302], [4.386, 8.743, 5.09], [4.513, 5.957, 6.877], [6.82, 8.585, 0.041], [6.113, 7.979, 7.274], [7.571, 2.842, 4.048], [5.239, 8.408, 2.726], [2.818, 7.704, 1.742], [1.538, 5.545, 2.741], [4.296, 0.841, 4.012], [8.468, 0.824, 5.138], [9.53, 1.75, 2.77], [8.356, 5.236, 10.401], [3.476, 10.357, 1.102], [0.844, 10.379, 2.445], [8.019, 2.753, 9.597], [9.569, 9.129, 3.988], [1.676, 7.884, 4.05], [3.399, 2.788, 5.438], [4.138, 2.13, 10.077], [3.928, 0.592, 6.698], [0.183, 7.789, 1.969], [7.655, 3.335, 1.641], [2.36, 5.105, 8.202], [9.702, 4.335, 3.066], [8.879, 9.643, 1.43], [8.995, 8.944, 6.435], [3.847, 7.276, 9.044], [5.962, 2.019, 5.548], [9.521, 4.776, 8.124], [1.242, 1.328, 4.575], [1.373, 2.238, 7.032], [8.467, 3.448, 6.205], [6.983, 9.233, 4.568], [9.419, 7.243, 8.981], [3.193, 4.553, 0.155], [7.235, 5.63, 7.014], [5.864, 4.156, 10.315]], "Si": [[1.578, 7.154, 2.578], [4.413, 1.505, 5.513], [0.654, 1.461, 3.048], [9.605, 5.722, 9.445], [7.621, 2.104, 5.777], [4.435, 3.52, 0.444], [8.43, 1.476, 8.731], [1.123, 1.806, 8.572], [0.872, 4.204, 3.282], [5.698, 8.253, 4.268], [1.804, 2.586, 5.53], [7.448, 3.906, 0.116], [10.051, 9.226, 2.419], [1.871, 4.567, 9.658], [7.5, 9.948, 0.613], [8.721, 4.956, 6.711], [3.551, 0.614, 10.068], [5.989, 6.533, 6.494], [3.235, 6.404, 7.826], [8.656, 3.125, 2.906], [8.445, 9.667, 5.08]], "Y": [[0.382, 7.609, 5.843], [3.241, 9.482, 3.241], [4.569, 8.327, 0.441], [5.871, 1.866, 2.878], [4.075, 9.053, 7.31], [7.885, 8.532, 8.409]]}}, "run_times": ["a learned potential's quench at 7 K/ps in LAMMPS, 4 melts to a run, 4 runs (401 atoms): 3,022 to 4,786 s each on 4 vCPUs (AMD EPYC).", "a learned potential's quench of 6 small cells in LAMMPS (78 atoms): 164 s on 4 vCPUs (AMD EPYC).", "r²SCAN relaxation, 6 runs (78 atoms): 27 to 89 s each on 16 vCPUs (AMD EPYC, Intel Xeon).", "r²SCAN single point, 6 runs (78 atoms): 6 to 11 s each on 16 vCPUs (AMD EPYC, Intel Xeon).", "HSE06 single point, 6 runs (78 atoms): 12 to 35 s each on 16 vCPUs (AMD EPYC, Intel Xeon)."]}